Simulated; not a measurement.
{"material": "C2/m Al₂O₃(100) on R3m BaTiO₃(11-20)", "family": "junctions of semiconductors and insulators", "design": {"substrate": "BaTiO3 R3m", "film": "Al2O3 C2/m", "fit": 1}, "method": "One abrupt interface between two stoichiometric slabs in vacuum, at 0 K, with the film strained to the substrate. Indices are on the axes of each space group's standard setting. Each crystal was relaxed beforehand in r²SCAN+rVV10 in VASP. The learned potential PET-MAD ranked its faces and endings, and with D3 chose the arrangement, and but for magnetic metals and some other magnets set the film's thinning and inner displacements and each slab's far face, which DFT holds as they are. r²SCAN+rVV10 in our DFT code (PAW, 480 eV, dipole correction) relaxed up to 6 Å on each side of the interface, and the same atoms of each slab alone, for up to three pairs of endings. The values are those of the pair with the highest work of separation less the cost of its two cuts, which is the potential's less what the bare slabs gain in DFT. Band edges are those of the unstrained bulk crystals in HSE06, plus any spin–orbit shift from r²SCAN in VASP, lined up by the atoms' potentials in each slab's middle, and followed to the interface along any field there.", "check_against_measurements": {"summary": "The valence offsets were compared with published measurements on 103 pairs, whatever face was measured, and the conduction offsets on 40, many of them derived from measured gaps. They were 0.91 and 0.93 eV off (root mean square). Half of the valence offsets were within 0.38 eV, but 19 missed by over 1 eV, and the worst by 3.9 eV. Sorted afterwards, those with a face that is said to be made neutral by a partly filled plane, or with a warning of a field, did no better than predicting no change, and those with a gap of over 6 eV were about 1.2 eV off. The work and the dipole are unchecked. About a fifth of the library was added after this comparison: most of its magnets, ordered alloys and semimetals, every crystal of over 24 atoms, and those with Pr, Nd or a noble gas.", "properties": {"valence offset": {"bar": "missed, with a mean error in a change of 0.92 eV, against a bar of 0.35 and 1.76 for predicting no change", "least_change_taken_as_resolved": "0.95 eV"}, "conduction offset": {"bar": "missed, with a mean error in a change of 0.70 eV, against a bar of 0.35 and 1.42 for predicting no change", "least_change_taken_as_resolved": "0.95 eV"}}}, "known_limit": "Our DFT code often warns that a k-mesh, which is shifted off Γ, lacks the crystal's symmetry. For 107 bulk crystals with that warning, the HSE06 gaps were within 0.1 eV of VASP's. Its effect on the slabs is untested.", "warnings": ["Nothing tests how far the two crystals would react in time, or whether this interface could be grown. Other faces, endings or oxygen contents can give very different values."], "caution": "Some of these results are doubtful; see the notes after them.", "substrate": {"formula": "BaTiO3", "space_group": "R3m", "lattice_lengths_A": [5.654, 5.654, 6.944], "face": "(11-20)", "cells_in_the_ending": 1, "outer_planes_before_relaxing": "O, BaTiO at 1.4 Å, O₂ at 2.8 Å (the cut goes through a plane of O₂, and leaves it partly filled, with O)", "on_the_relaxed_bare_face": "each element's outermost atom lies at a depth of 0.0 Å for O, 1.0 Å for Ba and 1.2 Å for Ti", "hse06_gap_eV": 3.67, "r2scan_rvv10_gap_without_spin_orbit_coupling_eV": 2.6, "spin_orbit_coupling_included": true, "bare_ionisation_energy_eV": 7.01, "bare_electron_affinity_eV": 3.35}, "film": {"formula": "Al2O3", "space_group": "C2/m", "lattice_lengths_A": [11.754, 2.903, 5.61], "face": "(100)", "cells_in_the_ending": 1, "outer_planes_before_relaxing": "AlO₂, Al at 0.9 Å, O₂ at 2.0 Å", "on_the_relaxed_bare_face": "each element's outermost atom lies at a depth of 0.0 Å for O and 0.2 Å for Al", "note": "The lattice lengths are the unstrained crystal's, and the bare levels the strained film's.", "hse06_gap_eV": 6.64, "r2scan_rvv10_gap_without_spin_orbit_coupling_eV": 5.57, "spin_orbit_coupling_included": false, "bare_ionisation_energy_eV": 7.85, "bare_electron_affinity_eV": 1.21}, "fit": "4 cells of Al₂O₃(100) on 3 of BaTiO₃(11-20), with [001] along [1-102], in 68.0 Å² and 265 atoms; the film is strained by +3.4% and +1.0% in the plane and −2.0% along its normal", "values": {"valence_offset_eV": 0.57, "conduction_offset_eV": 3.54, "work_of_separation_J_per_m2": 0.99, "shortest_distance_across_A": 1.86, "interface_dipole_eV": 1.4, "alignment": "staggered (type II), with the lower conduction edge in BaTiO₃ and the higher valence edge in Al₂O₃"}, "standard_errors": {}, "definitions": {"valence_offset_eV": "The film's valence edge less the substrate's.", "conduction_offset_eV": "The film's conduction edge less the substrate's.", "work_of_separation_J_per_m2": "The energy to part the interface into two relaxed slabs, with the film still strained.", "shortest_distance_across_A": "The shortest distance between an atom of the substrate and one of the film.", "interface_dipole_eV": "How far joining raises the film's levels against the substrate's, from where a common vacuum level puts them."}, "search": ["the learned potential PET-MAD, with D3's dispersion, relaxed 32 placings, and has a work of separation of 1.06 J/m² for this one", "BaTiO₃ ends, before relaxing and in one cell of its face, in O, BaTiO at 1.4 Å, O₂ at 2.8 Å (the cut goes through a plane of O₂, and leaves it partly filled, with O)", "Al₂O₃ ends, before relaxing and in one cell of its face, in AlO₂, Al at 0.9 Å, O₂ at 2.0 Å"], "other_endings": [], "bonding": "shortest distance across 1.86 Å (Al–O, the film's atom first); contacts within 1.17 times their covalent radii and 0.7 Å of both atoms' shortest: Al–O 4.4 per nm² at 1.86–1.94 Å, O–Ba 5.9 per nm² at 2.78–2.99 Å, Al–Ba 1.5 per nm² at 3.41 Å", "structure": {"cell_A": [[0.015, 5.664, 0.0], [-12.005, 0.0, 0.0], [0.0, 0.0, 56.0]], "symbols": "O Ba Ti O O O Ba Ti O O O Ba Ti O O O Ba Ti O O O Ba Ti O O O Ba Ti O O O Ba Ti O O O Ba Ti O O O Ba Ti O O O Ba Ti O O O Ba Ti O O O Ba Ti O O O Ba Ti O O O Ba Ti O O O Ba Ti O O O Ba Ti O O O Ba Ti O O O Ba Ti O O O Ba Ti O O O Ba Ti O O O Ba Ti O O O O Al Al O O Al Al O O O O Al Al O O Al Al O O O O Al Al O O Al Al O O O O Al Al O O Al Al O O O O Al Al O O Al Al O O O O Al Al O O Al Al O O O O Al Al O O Al Al O O O O Al Al O O Al Al O O O O Al Al O O Al Al O O O O Al Al O O Al Al O O O O Al Al O O Al Al O O O O Al Al O O Al Al O O O O Al Al O O Al Al O O O O Al Al O O Al Al O O O O Al Al O O Al Al O O O O Al Al O O Al Al O O", "substrate_atoms": 105, "positions_from_the_learned_potential_A": [[-6.03, 4.23, 7.12], [-4.01, 5.64, 8.15], [-6.0, 3.03, 8.37], [-4.04, 2.67, 8.29], [-6.03, 4.16, 9.79], [-6.05, 1.24, 9.63], [-4.0, 2.82, 11.15], [-5.95, 0.08, 11.09], [-4.06, 5.61, 11.1], [-6.04, 1.34, 12.51], [-6.03, 4.17, 12.55], [-3.99, 5.66, 13.94], [-5.96, 2.89, 13.94], [-4.06, 2.77, 13.94], [-6.03, 4.17, 15.34], [-6.04, 1.34, 15.38], [-4.0, 2.83, 16.77], [-5.96, 0.05, 16.77], [-4.05, 5.6, 16.77], [-6.04, 1.34, 18.17], [-6.03, 4.17, 18.2], [-3.99, 5.66, 19.6], [-5.96, 2.89, 19.6], [-4.06, 2.77, 19.6], [-6.04, 4.15, 20.98], [-6.06, 1.34, 21.11], [-3.99, 2.81, 22.34], [-5.96, 0.06, 22.49], [-4.11, 5.61, 22.45], [-6.15, 1.18, 24.03], [-6.03, 4.12, 23.79], [-3.92, 5.6, 25.51], [-5.88, 2.9, 25.09], [-4.02, 2.56, 25.01], [-5.64, 3.96, 26.5], [-2.03, 4.23, 7.12], [-0.0, 5.64, 8.15], [-2.0, 3.03, 8.37], [-0.04, 2.67, 8.29], [-2.03, 4.16, 9.79], [-2.04, 1.24, 9.63], [0.0, 2.82, 11.15], [-1.94, 0.08, 11.09], [-0.06, 5.61, 11.1], [-2.04, 1.34, 12.51], [-2.03, 4.17, 12.55], [0.01, 5.66, 13.94], [-1.95, 2.89, 13.94], [-0.06, 2.77, 13.94], [-2.03, 4.17, 15.34], [-2.04, 1.34, 15.38], [0.0, 2.83, 16.77], [-1.96, 0.05, 16.77], [-0.05, 5.6, 16.77], [-2.04, 1.34, 18.17], [-2.03, 4.17, 18.2], [0.01, 5.66, 19.6], [-1.95, 2.89, 19.6], [-0.06, 2.77, 19.6], [-2.04, 4.17, 20.97], [-2.04, 1.34, 21.04], [-11.98, 2.81, 22.36], [-1.92, 0.05, 22.43], [-0.05, 5.61, 22.44], [-2.07, 1.19, 23.88], [-2.04, 4.15, 23.73], [-0.08, 5.61, 25.5], [-1.97, 2.89, 25.01], [-0.13, 2.56, 25.02], [-2.06, 3.94, 26.44], [-10.03, 4.23, 7.12], [-8.01, 5.64, 8.15], [-10.0, 3.03, 8.37], [-8.04, 2.67, 8.29], [-10.03, 4.16, 9.79], [-10.05, 1.24, 9.63], [-8.0, 2.82, 11.15], [-9.95, 0.08, 11.09], [-8.06, 5.61, 11.1], [-10.04, 1.34, 12.51], [-10.04, 4.17, 12.55], [-7.99, 5.66, 13.94], [-9.96, 2.89, 13.94], [-8.06, 2.77, 13.94], [-10.04, 4.17, 15.34], [-10.04, 1.34, 15.38], [-8.0, 2.83, 16.77], [-9.97, 0.05, 16.77], [-8.06, 5.6, 16.77], [-10.04, 1.34, 18.17], [-10.04, 4.17, 18.2], [-7.99, 5.66, 19.6], [-9.96, 2.89, 19.6], [-8.06, 2.77, 19.6], [-10.03, 4.15, 20.98], [-10.03, 1.34, 21.11], [-8.0, 2.81, 22.41], [-9.91, 0.06, 22.5], [-8.07, 5.57, 22.44], [-9.98, 1.21, 24.01], [-10.05, 4.14, 23.8], [-7.97, 5.6, 25.82], [-9.98, 2.91, 25.11], [-8.09, 2.79, 25.34], [-10.49, 3.9, 26.5], [-5.06, 3.52, 48.88], [-5.07, 1.08, 48.86], [-3.57, 2.31, 48.63], [-5.06, 5.13, 48.08], [-3.56, 5.11, 47.11], [-3.57, 2.33, 46.82], [-5.07, 2.29, 45.9], [-3.56, 5.22, 45.24], [-5.07, 0.71, 45.16], [-5.06, 3.86, 45.05], [-3.56, 5.06, 43.32], [-6.57, 2.52, 43.19], [-5.06, 3.69, 43.16], [-3.57, 0.94, 42.41], [-5.07, 0.89, 41.47], [-5.06, 3.81, 41.31], [-3.56, 3.76, 40.37], [-5.07, 1.01, 39.63], [-3.57, 2.18, 39.59], [-6.56, 5.31, 39.46], [-5.07, 0.83, 37.73], [-5.06, 3.96, 37.6], [-3.56, 5.13, 37.57], [-5.07, 2.38, 36.82], [-3.57, 2.33, 35.88], [-3.55, 5.25, 35.72], [-5.06, 5.2, 34.78], [-3.56, 2.45, 34.04], [-5.06, 3.62, 34.0], [-5.07, 1.08, 33.87], [-3.55, 2.29, 32.11], [-6.53, 5.4, 32.07], [-5.06, 0.9, 31.98], [-3.55, 3.83, 31.15], [-5.08, 3.81, 30.25], [-5.07, 1.02, 30.13], [-6.6, 0.98, 29.26], [-5.15, 3.81, 28.35], [-6.71, 5.09, 28.4], [-6.66, 2.53, 28.38], [-8.06, 3.52, 48.88], [-8.07, 1.08, 48.86], [-6.57, 2.31, 48.63], [-8.06, 5.13, 48.08], [-6.56, 5.11, 47.11], [-6.57, 2.33, 46.82], [-8.07, 2.29, 45.9], [-6.56, 5.22, 45.24], [-8.07, 0.71, 45.16], [-8.06, 3.86, 45.05], [-6.56, 5.06, 43.32], [-9.57, 2.52, 43.19], [-8.06, 3.69, 43.16], [-6.57, 0.94, 42.41], [-8.07, 0.89, 41.47], [-8.06, 3.81, 41.31], [-6.56, 3.76, 40.37], [-8.07, 1.01, 39.63], [-6.57, 2.18, 39.59], [-9.56, 5.31, 39.46], [-8.07, 0.83, 37.73], [-8.06, 3.96, 37.6], [-6.56, 5.13, 37.57], [-8.07, 2.38, 36.82], [-6.57, 2.33, 35.88], [-6.56, 5.25, 35.72], [-8.06, 5.2, 34.78], [-6.56, 2.45, 34.04], [-8.06, 3.62, 34.0], [-8.07, 1.08, 33.87], [-6.53, 2.27, 32.17], [-9.58, 5.4, 32.07], [-8.07, 0.88, 32.02], [-6.52, 3.83, 31.29], [-8.06, 3.79, 30.46], [-8.07, 1.02, 30.22], [-9.54, 0.97, 29.26], [-8.07, 3.75, 28.69], [-9.42, 5.08, 28.39], [-9.47, 2.52, 28.4], [-11.07, 3.52, 48.88], [-11.07, 1.08, 48.86], [-9.57, 2.31, 48.63], [-11.06, 5.13, 48.08], [-9.56, 5.11, 47.11], [-9.57, 2.33, 46.82], [-11.07, 2.29, 45.9], [-9.56, 5.22, 45.24], [-11.07, 0.71, 45.16], [-11.06, 3.86, 45.05], [-9.56, 5.06, 43.32], [-0.56, 2.52, 43.19], [-11.07, 3.69, 43.16], [-9.57, 0.94, 42.41], [-11.07, 0.89, 41.47], [-11.06, 3.81, 41.31], [-9.56, 3.76, 40.37], [-11.07, 1.01, 39.63], [-9.57, 2.18, 39.59], [-0.56, 5.31, 39.46], [-11.07, 0.83, 37.73], [-11.06, 3.96, 37.6], [-9.56, 5.13, 37.57], [-11.07, 2.38, 36.82], [-9.57, 2.33, 35.88], [-9.56, 5.25, 35.72], [-11.06, 5.2, 34.78], [-9.57, 2.45, 34.04], [-11.07, 3.62, 34.0], [-11.07, 1.08, 33.87], [-9.6, 2.26, 32.17], [-0.57, 5.39, 31.99], [-11.09, 0.9, 31.98], [-9.61, 3.82, 31.29], [-11.04, 3.8, 30.26], [-11.07, 1.0, 30.13], [-0.54, 1.0, 29.14], [-10.98, 3.79, 28.35], [-0.45, 5.13, 28.23], [-0.51, 2.55, 28.25], [-2.06, 3.52, 48.88], [-2.07, 1.08, 48.86], [-0.56, 2.31, 48.63], [-2.06, 5.13, 48.08], [-0.56, 5.11, 47.11], [-0.56, 2.33, 46.82], [-2.07, 2.29, 45.9], [-0.56, 5.22, 45.24], [-2.07, 0.71, 45.16], [-2.06, 3.86, 45.05], [-0.56, 5.06, 43.32], [-3.56, 2.52, 43.19], [-2.06, 3.69, 43.16], [-0.57, 0.94, 42.41], [-2.07, 0.89, 41.47], [-2.06, 3.81, 41.31], [-0.56, 3.76, 40.37], [-2.07, 1.01, 39.63], [-0.57, 2.18, 39.59], [-3.56, 5.31, 39.46], [-2.07, 0.83, 37.73], [-2.06, 3.96, 37.6], [-0.56, 5.13, 37.57], [-2.07, 2.38, 36.82], [-0.57, 2.33, 35.88], [-0.55, 5.25, 35.72], [-2.05, 5.2, 34.78], [-0.56, 2.45, 34.04], [-2.06, 3.62, 34.0], [-2.07, 1.08, 33.87], [-0.58, 2.29, 32.12], [-3.54, 5.39, 31.99], [-2.07, 0.9, 31.94], [-0.57, 3.83, 31.15], [-2.06, 3.81, 30.18], [-2.07, 1.01, 30.06], [-3.59, 1.01, 29.14], [-2.06, 3.79, 28.29], [-3.66, 5.14, 28.23], [-3.62, 2.56, 28.25]], "relaxed_positions_A": [[-6.03, 4.23, 7.12], [-4.01, 5.64, 8.15], [-6.0, 3.03, 8.37], [-4.04, 2.67, 8.29], [-6.03, 4.16, 9.79], [-6.05, 1.24, 9.63], [-4.0, 2.82, 11.15], [-5.95, 0.08, 11.09], [-4.06, 5.61, 11.1], [-6.04, 1.34, 12.51], [-6.03, 4.17, 12.55], [-3.99, 5.66, 13.94], [-5.96, 2.89, 13.94], [-4.06, 2.77, 13.94], [-6.03, 4.17, 15.34], [-6.04, 1.34, 15.38], [-4.0, 2.83, 16.77], [-5.96, 0.05, 16.77], [-4.05, 5.6, 16.77], [-6.04, 1.34, 18.17], [-6.03, 4.17, 18.2], [-3.99, 5.66, 19.6], [-5.96, 2.89, 19.6], [-4.06, 2.77, 19.6], [-6.04, 4.16, 20.98], [-6.06, 1.35, 21.1], [-4.0, 2.8, 22.35], [-5.96, 0.05, 22.49], [-4.1, 5.61, 22.44], [-6.14, 1.17, 24.02], [-6.03, 4.11, 23.77], [-3.92, 5.6, 25.49], [-5.9, 2.91, 25.09], [-4.03, 2.56, 25.0], [-5.63, 3.98, 26.48], [-2.03, 4.23, 7.12], [-0.0, 5.64, 8.15], [-2.0, 3.03, 8.37], [-0.04, 2.67, 8.29], [-2.03, 4.16, 9.79], [-2.04, 1.24, 9.63], [0.0, 2.82, 11.15], [-1.94, 0.08, 11.09], [-0.06, 5.61, 11.1], [-2.04, 1.34, 12.51], [-2.03, 4.17, 12.55], [0.01, 5.66, 13.94], [-1.95, 2.89, 13.94], [-0.06, 2.77, 13.94], [-2.03, 4.17, 15.34], [-2.04, 1.34, 15.38], [0.0, 2.83, 16.77], [-1.96, 0.05, 16.77], [-0.05, 5.6, 16.77], [-2.04, 1.34, 18.17], [-2.03, 4.17, 18.2], [0.01, 5.66, 19.6], [-1.95, 2.89, 19.6], [-0.06, 2.77, 19.6], [-2.03, 4.17, 20.97], [-2.04, 1.34, 21.04], [-11.99, 2.81, 22.36], [-1.92, 0.05, 22.42], [-0.05, 5.61, 22.43], [-2.07, 1.19, 23.87], [-2.04, 4.15, 23.72], [-0.08, 5.6, 25.49], [-1.97, 2.89, 25.0], [-0.13, 2.57, 25.01], [-2.05, 3.95, 26.44], [-10.03, 4.23, 7.12], [-8.01, 5.64, 8.15], [-10.0, 3.03, 8.37], [-8.04, 2.67, 8.29], [-10.03, 4.16, 9.79], [-10.05, 1.24, 9.63], [-8.0, 2.82, 11.15], [-9.95, 0.08, 11.09], [-8.06, 5.61, 11.1], [-10.04, 1.34, 12.51], [-10.04, 4.17, 12.55], [-7.99, 5.66, 13.94], [-9.96, 2.89, 13.94], [-8.06, 2.77, 13.94], [-10.04, 4.17, 15.34], [-10.04, 1.34, 15.38], [-8.0, 2.83, 16.77], [-9.97, 0.05, 16.77], [-8.06, 5.6, 16.77], [-10.04, 1.34, 18.17], [-10.04, 4.17, 18.2], [-7.99, 5.66, 19.6], [-9.96, 2.89, 19.6], [-8.06, 2.77, 19.6], [-10.03, 4.15, 20.98], [-10.03, 1.34, 21.1], [-8.0, 2.8, 22.42], [-9.92, 0.05, 22.49], [-8.07, 5.57, 22.43], [-9.98, 1.21, 24.0], [-10.05, 4.14, 23.79], [-7.98, 5.6, 25.81], [-9.99, 2.92, 25.1], [-8.08, 2.8, 25.32], [-10.49, 3.91, 26.49], [-5.06, 3.53, 48.88], [-5.07, 1.09, 48.86], [-3.56, 2.32, 48.63], [-5.06, 5.14, 48.08], [-3.56, 5.12, 47.11], [-3.56, 2.34, 46.82], [-5.07, 2.3, 45.9], [-3.55, 5.23, 45.24], [-5.07, 0.72, 45.16], [-5.06, 3.87, 45.04], [-3.56, 5.06, 43.32], [-6.56, 2.53, 43.19], [-5.06, 3.69, 43.16], [-3.57, 0.95, 42.41], [-5.07, 0.9, 41.47], [-5.06, 3.82, 41.31], [-3.56, 3.76, 40.37], [-5.07, 1.02, 39.63], [-3.56, 2.19, 39.59], [-6.56, 5.32, 39.46], [-5.07, 0.84, 37.73], [-5.06, 3.97, 37.6], [-3.56, 5.13, 37.57], [-5.07, 2.39, 36.82], [-3.57, 2.33, 35.88], [-3.55, 5.26, 35.72], [-5.05, 5.2, 34.78], [-3.56, 2.46, 34.04], [-5.06, 3.63, 34.0], [-5.07, 1.09, 33.87], [-3.55, 2.3, 32.11], [-6.53, 5.41, 32.05], [-5.05, 0.91, 31.98], [-3.55, 3.84, 31.15], [-5.08, 3.81, 30.25], [-5.07, 1.02, 30.13], [-6.59, 0.99, 29.25], [-5.14, 3.81, 28.35], [-6.7, 5.1, 28.39], [-6.65, 2.53, 28.36], [-8.06, 3.53, 48.88], [-8.07, 1.09, 48.86], [-6.57, 2.32, 48.63], [-8.06, 5.14, 48.08], [-6.56, 5.12, 47.11], [-6.57, 2.34, 46.82], [-8.07, 2.3, 45.9], [-6.56, 5.23, 45.24], [-8.07, 0.72, 45.16], [-8.06, 3.87, 45.04], [-6.56, 5.06, 43.32], [-9.56, 2.53, 43.19], [-8.06, 3.69, 43.16], [-6.57, 0.95, 42.41], [-8.07, 0.9, 41.47], [-8.06, 3.82, 41.31], [-6.56, 3.76, 40.37], [-8.07, 1.02, 39.63], [-6.57, 2.19, 39.59], [-9.56, 5.32, 39.46], [-8.07, 0.84, 37.73], [-8.06, 3.97, 37.6], [-6.56, 5.13, 37.57], [-8.07, 2.39, 36.82], [-6.57, 2.33, 35.88], [-6.55, 5.26, 35.72], [-8.06, 5.2, 34.78], [-6.56, 2.46, 34.04], [-8.06, 3.63, 34.0], [-8.07, 1.09, 33.87], [-6.53, 2.27, 32.16], [-9.58, 5.41, 32.05], [-8.07, 0.89, 32.02], [-6.52, 3.83, 31.29], [-8.06, 3.79, 30.45], [-8.07, 1.02, 30.21], [-9.54, 0.98, 29.25], [-8.06, 3.75, 28.68], [-9.41, 5.09, 28.38], [-9.48, 2.52, 28.38], [-11.06, 3.53, 48.88], [-11.07, 1.09, 48.86], [-9.57, 2.32, 48.63], [-11.06, 5.14, 48.08], [-9.56, 5.12, 47.11], [-9.57, 2.34, 46.82], [-11.07, 2.3, 45.9], [-9.56, 5.23, 45.24], [-11.07, 0.72, 45.16], [-11.06, 3.87, 45.04], [-9.56, 5.06, 43.32], [-0.56, 2.53, 43.19], [-11.06, 3.69, 43.16], [-9.57, 0.95, 42.41], [-11.07, 0.9, 41.47], [-11.06, 3.82, 41.31], [-9.56, 3.76, 40.37], [-11.07, 1.02, 39.63], [-9.57, 2.19, 39.59], [-0.55, 5.32, 39.46], [-11.07, 0.84, 37.73], [-11.06, 3.97, 37.6], [-9.56, 5.13, 37.57], [-11.07, 2.39, 36.82], [-9.57, 2.33, 35.88], [-9.56, 5.26, 35.72], [-11.06, 5.2, 34.78], [-9.56, 2.46, 34.04], [-11.06, 3.63, 34.0], [-11.07, 1.09, 33.87], [-9.59, 2.27, 32.16], [-0.57, 5.4, 31.98], [-11.09, 0.91, 31.98], [-9.6, 3.83, 31.29], [-11.04, 3.81, 30.25], [-11.07, 1.02, 30.13], [-0.54, 1.01, 29.14], [-10.99, 3.79, 28.35], [-0.45, 5.14, 28.22], [-0.51, 2.56, 28.25], [-2.06, 3.53, 48.88], [-2.07, 1.09, 48.86], [-0.56, 2.32, 48.63], [-2.06, 5.14, 48.08], [-0.56, 5.12, 47.11], [-0.56, 2.34, 46.82], [-2.06, 2.3, 45.9], [-0.55, 5.23, 45.24], [-2.07, 0.72, 45.16], [-2.06, 3.87, 45.04], [-0.55, 5.06, 43.32], [-3.56, 2.53, 43.19], [-2.06, 3.69, 43.16], [-0.57, 0.95, 42.41], [-2.07, 0.9, 41.47], [-2.06, 3.82, 41.31], [-0.56, 3.76, 40.37], [-2.07, 1.02, 39.63], [-0.56, 2.19, 39.59], [-3.56, 5.32, 39.46], [-2.07, 0.84, 37.73], [-2.06, 3.97, 37.6], [-0.56, 5.13, 37.57], [-2.06, 2.39, 36.82], [-0.56, 2.33, 35.88], [-0.55, 5.26, 35.72], [-2.05, 5.2, 34.78], [-0.56, 2.46, 34.04], [-2.06, 3.63, 34.0], [-2.07, 1.09, 33.87], [-0.57, 2.29, 32.11], [-3.54, 5.4, 31.98], [-2.07, 0.91, 31.94], [-0.57, 3.84, 31.15], [-2.06, 3.82, 30.18], [-2.07, 1.02, 30.06], [-3.59, 1.02, 29.14], [-2.06, 3.79, 28.29], [-3.66, 5.15, 28.22], [-3.62, 2.57, 28.25]], "largest_force_eV_per_A": 0.025}, "notes_on_the_results": {"warnings": ["BaTiO₃'s bare levels, and so the dipole, are those of its partly filled plane, and may be far from a real surface's. So may the line-up, where the crystals hardly bond."]}, "run_times": ["structure search with the learned potential PET-MAD and D3 (265 atoms): 677 s on 16 vCPUs (Intel Xeon).", "r²SCAN+rVV10 potentials and edges of a bulk crystal in our DFT code, 2 runs (5 to 10 atoms): 5 to 8 s each on 16 vCPUs (Intel Xeon).", "HSE06 band edges of a bulk crystal in our DFT code, 2 runs (5 to 10 atoms): 6 to 27 s each on 16 vCPUs (AMD EPYC, Intel Xeon).", "r²SCAN+rVV10 relaxation of a slab in our DFT code, 3 runs (105 to 265 atoms): 121 to 1,044 s each on 16 vCPUs (AMD EPYC, Intel Xeon).", "r²SCAN+rVV10 single point of a slab in our DFT code, 3 runs (105 to 265 atoms): 68 to 270 s each on 16 vCPUs (AMD EPYC, Intel Xeon)."]}